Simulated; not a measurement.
{"material": "P6₃/mmc MoTe₂(0001) on P6₃22 CaTa₄O₁₁(11-20)", "family": "junctions of semiconductors and insulators", "design": {"substrate": "CaTa4O11", "film": "MoTe2", "fit": 1}, "method": "One abrupt interface between two stoichiometric slabs in vacuum, at 0 K, with the film strained to the substrate. Indices are on the axes of each space group's standard setting. Each crystal was relaxed beforehand in r²SCAN+rVV10 in VASP. The learned potential PET-MAD ranked its faces and endings, and with D3 chose the arrangement, and but for magnetic metals and some other magnets set the film's thinning and inner displacements and each slab's far face, which DFT holds as they are. r²SCAN+rVV10 in our DFT code (PAW, 480 eV, dipole correction) relaxed up to 6 Å on each side of the interface, and the same atoms of each slab alone, for up to three pairs of endings. The values are those of the pair with the highest work of separation less the cost of its two cuts, which is the potential's less what the bare slabs gain in DFT. Band edges are those of the unstrained bulk crystals in HSE06, plus any spin–orbit shift from r²SCAN in VASP, lined up by the atoms' potentials in each slab's middle, and followed to the interface along any field there.", "check_against_measurements": {"summary": "The valence offsets were compared with published measurements on 103 pairs, whatever face was measured, and the conduction offsets on 40, many of them derived from measured gaps. They were 0.91 and 0.93 eV off (root mean square). Half of the valence offsets were within 0.38 eV, but 19 missed by over 1 eV, and the worst by 3.9 eV. Sorted afterwards, those with a face that is said to be made neutral by a partly filled plane, or with a warning of a field, did no better than predicting no change, and those with a gap of over 6 eV were about 1.2 eV off. The work and the dipole are unchecked. About a fifth of the library was added after this comparison: most of its magnets, ordered alloys and semimetals, every crystal of over 24 atoms, and those with Pr, Nd or a noble gas.", "properties": {"valence offset": {"bar": "missed, with a mean error in a change of 0.92 eV, against a bar of 0.35 and 1.76 for predicting no change", "least_change_taken_as_resolved": "0.95 eV"}, "conduction offset": {"bar": "missed, with a mean error in a change of 0.70 eV, against a bar of 0.35 and 1.42 for predicting no change", "least_change_taken_as_resolved": "0.95 eV"}}}, "warnings": ["Only those faces of CaTa₄O₁₁ that have small cells were tried, so it may have one of lower energy.", "Nothing tests how far the two crystals would react in time, or whether this interface could be grown. Other faces, endings or oxygen contents can give very different values."], "caution": "Some of these results are doubtful; see the notes after them.", "substrate": {"formula": "CaTa4O11", "space_group": "P6_322", "lattice_lengths_A": [6.202, 6.202, 12.276], "face": "(11-20)", "cells_in_the_ending": 1, "outer_planes_before_relaxing": "Ta₂O₂, O₆ at 0.6 Å, Ta₃O₂ at 1.1 Å, O₄ at 1.4 Å (the cut goes through a plane of Ta₃O₄, and leaves it partly filled, with Ta₂O₂)", "on_the_relaxed_bare_face": "each element's outermost atom lies at a depth of 0.0 Å for O, 1.4 Å for Ta and 3.2 Å for Ca", "hse06_gap_eV": 4.95, "r2scan_rvv10_gap_without_spin_orbit_coupling_eV": 4.12, "spin_orbit_coupling_included": true, "bare_ionisation_energy_eV": 9.64, "bare_electron_affinity_eV": 4.69}, "film": {"formula": "MoTe2", "space_group": "P6_3/mmc", "lattice_lengths_A": [3.546, 3.546, 14.239], "face": "(0001)", "cells_in_the_ending": 1, "outer_planes_before_relaxing": "Te, Mo at 1.8 Å", "on_the_relaxed_bare_face": "each element's outermost atom lies at a depth of 0.0 Å for Te and 1.8 Å for Mo", "note": "The lattice lengths are the unstrained crystal's, and the bare levels the strained film's.", "hse06_gap_eV": 1.21, "r2scan_rvv10_gap_without_spin_orbit_coupling_eV": 0.9, "spin_orbit_coupling_included": true, "bare_ionisation_energy_eV": 5.15, "bare_electron_affinity_eV": 3.94}, "fit": "12 cells of MoTe₂(0001) on 1 of CaTa₄O₁₁(11-20), with [1-210] along [1-100], in 131.9 Å² and 336 atoms; the film is strained by +1.0% and −0.1% in the plane and −0.3% along its normal", "values": {"valence_offset_eV": 2.88, "conduction_offset_eV": -0.87, "work_of_separation_J_per_m2": 0.33, "shortest_distance_across_A": 3.01, "interface_dipole_eV": -1.62, "alignment": "straddling (type I), with the lower conduction edge in MoTe₂ and the higher valence edge in MoTe₂"}, "standard_errors": {"work_of_separation_J_per_m2": 0.05, "valence_offset_eV": 0.29, "conduction_offset_eV": 0.29, "interface_dipole_eV": 0.56, "shortest_distance_across_A": 0.02}, "definitions": {"valence_offset_eV": "The film's valence edge less the substrate's.", "conduction_offset_eV": "The film's conduction edge less the substrate's.", "work_of_separation_J_per_m2": "The energy to part the interface into two relaxed slabs, with the film still strained.", "shortest_distance_across_A": "The shortest distance between an atom of the substrate and one of the film.", "interface_dipole_eV": "How far joining raises the film's levels against the substrate's, from where a common vacuum level puts them.", "standard_errors": "Rough allowances for tied endings, a field in a slab, charge in r²SCAN's bands or a semimetal's gap on the k-mesh. They aren't statistical, and leave out the method's own error."}, "search": ["the learned potential PET-MAD, with D3's dispersion, relaxed 30 placings of 3 pairs of endings, and has a work of separation of 0.38 J/m² for this one", "CaTa₄O₁₁ ends, before relaxing and in one cell of its face, in Ta₂O₂, O₆ at 0.6 Å, Ta₃O₂ at 1.1 Å, O₄ at 1.4 Å (the cut goes through a plane of Ta₃O₄, and leaves it partly filled, with Ta₂O₂)", "MoTe₂ ends, before relaxing and in one cell of its face, in Te, Mo at 1.8 Å"], "other_endings": ["in the same DFT with CaTa₄O₁₁ ending in O₃, Ta₃O₂ at 0.5 Å, O₄ at 0.9 Å, Ca₂Ta₂O₄ at 1.5 Å (the cut goes through a plane of O₆, and leaves it partly filled, with O₃), which ranks 0.02 J/m² behind: valence offset +2.31 eV, conduction offset −1.44 eV, dipole −0.49 eV and work of separation 0.43 J/m², with a bare ionisation energy of 7.95 eV for CaTa₄O₁₁ and Te–Ta nearest across (its joined cell's furthest atom, of O, moved 0.74 Å; less sure, for a field in a slab, next to no gap in the joined cell and states deep in a bare slab's gap)", "in the same DFT with CaTa₄O₁₁ ending in TaO₄, Ca₂Ta₂O₄ at 0.9 Å, TaO₄ at 1.6 Å, Ta₂O₂ at 1.9 Å (the cut goes through a plane of Ta₃O₆, and leaves it partly filled, with TaO₄), which ranks 0.26 J/m² behind: valence offset +1.62 eV, conduction offset −2.13 eV, dipole −1.25 eV and work of separation 0.04 J/m², with a bare ionisation energy of 8.02 eV for CaTa₄O₁₁ and Te–O nearest across (its joined cell's furthest atom, of O, moved 0.91 Å; less sure, for a rearranged bare slab)", "another pair of endings ties with the first, in this ranking or in the potential's alone, so its values could have come first"], "bonding": "shortest distance across 3.01 Å (Te–Ta, the film's atom first); contacts within 1.17 times their covalent radii and 0.7 Å of both atoms' shortest: Te–Ta 1.5 per nm² at 3.01 Å", "structure": {"cell_A": [[10.743, 0.0, 0.0], [0.0, 12.276, 0.0], [0.0, 0.0, 60.48]], "symbols": "Ta O O O O Ca Ca Ta Ta O O O O O O O O Ta O O Ta Ta O O O O O O Ta Ta O O Ta O O O O Ca Ca Ta Ta O O O O O O O O Ta O O Ta Ta O O O O O O Ta Ta O O Ta O O O O Ca Ca Ta Ta O O O O O O O O Ta O O Ta Ta O O O O O O Ta Ta O O Ta O O O O Ca Ca Ta Ta O O O O O O O O Ta O O Ta Ta O O O O O O Ta Ta O O Ta O O O O Ca Ca Ta Ta O O O O O O O O Ta O O Ta Ta O O O O O O Ta Ta O O Ta O O O O Ca Ca Ta Ta O O O O O O O O Ta O O Ta Ta O O O O O O Ta Ta O O Te Mo Te Te Mo Te Te Mo Te Te Mo Te Te Mo Te Te Mo Te Te Mo Te Te Mo Te Te Mo Te Te Mo Te Te Mo Te Te Mo Te Te Mo Te Te Mo Te Te Mo Te Te Mo Te Te Mo Te Te Mo Te Te Mo Te Te Mo Te Te Mo Te Te Mo Te Te Mo Te Te Mo Te Te Mo Te Te Mo Te Te Mo Te Te Mo Te Te Mo Te Te Mo Te Te Mo Te Te Mo Te Te Mo Te Te Mo Te Te Mo Te Te Mo Te Te Mo Te Te Mo Te Te Mo Te Te Mo Te Te Mo Te Te Mo Te Te Mo Te Te Mo Te Te Mo Te Te Mo Te Te Mo Te Te Mo Te", "substrate_atoms": 192, "positions_from_the_learned_potential_A": [[5.38, 12.28, 7.79], [1.32, 6.94, 7.35], [9.41, 5.31, 7.36], [4.41, 1.65, 7.23], [6.34, 10.62, 7.24], [7.36, 3.24, 8.4], [3.39, 9.04, 8.41], [7.07, 9.26, 8.46], [3.68, 3.0, 8.46], [6.99, 0.91, 8.16], [3.77, 6.64, 8.38], [6.97, 5.64, 8.37], [3.75, 11.38, 8.17], [5.58, 8.25, 8.77], [5.16, 4.03, 8.77], [9.23, 0.0, 9.08], [1.51, 12.27, 9.08], [5.37, 6.14, 9.33], [8.46, 8.04, 8.47], [2.28, 4.22, 8.48], [8.94, 6.0, 8.88], [1.8, 6.28, 8.88], [1.95, 8.05, 9.77], [8.78, 4.23, 9.78], [0.0, 6.13, 9.67], [5.38, 12.27, 9.73], [3.38, 2.0, 9.94], [7.38, 10.27, 9.94], [7.48, 0.18, 10.18], [3.27, 12.1, 10.18], [7.63, 2.02, 10.39], [3.12, 10.26, 10.4], [10.74, 12.27, 10.25], [6.53, 6.73, 10.71], [4.23, 5.54, 10.71], [10.44, 1.91, 10.7], [0.31, 10.36, 10.7], [1.73, 3.03, 11.49], [9.02, 9.24, 11.49], [1.72, 9.14, 11.39], [9.02, 3.13, 11.39], [1.79, 0.45, 11.34], [8.95, 6.56, 11.25], [1.8, 5.72, 11.24], [8.95, 11.83, 11.34], [0.24, 8.09, 12.03], [10.5, 4.18, 12.03], [4.03, 12.24, 12.04], [6.71, 0.04, 12.04], [0.0, 6.14, 12.11], [3.08, 8.01, 12.27], [7.66, 4.26, 12.27], [3.42, 6.07, 12.42], [7.34, 6.2, 12.42], [7.48, 8.09, 12.87], [3.26, 4.19, 12.87], [5.37, 6.14, 12.85], [0.0, 0.0, 12.88], [8.72, 1.92, 12.91], [2.03, 10.36, 12.91], [1.93, 0.0, 13.3], [8.81, 0.0, 13.3], [2.32, 1.92, 13.42], [8.42, 10.36, 13.42], [5.37, 0.0, 13.55], [1.33, 6.14, 13.65], [9.41, 6.14, 13.65], [5.08, 1.92, 13.83], [5.66, 10.36, 13.83], [7.16, 3.07, 14.42], [3.58, 9.21, 14.42], [7.16, 9.21, 14.42], [3.58, 3.07, 14.42], [7.16, 0.43, 14.42], [3.58, 6.57, 14.42], [7.16, 5.71, 14.42], [3.58, 11.85, 14.42], [5.66, 8.05, 15.01], [5.08, 4.22, 15.01], [9.41, 0.0, 15.19], [1.33, 0.0, 15.19], [5.37, 6.14, 15.29], [8.42, 8.05, 15.42], [2.32, 4.22, 15.42], [8.81, 6.14, 15.53], [1.93, 6.14, 15.53], [2.03, 8.05, 15.93], [8.72, 4.22, 15.93], [0.0, 6.14, 15.96], [5.37, 0.0, 15.98], [3.35, 1.92, 16.01], [7.4, 10.36, 16.01], [7.3, 0.0, 16.4], [3.44, 0.0, 16.4], [7.69, 1.92, 16.52], [3.05, 10.36, 16.52], [0.0, 0.0, 16.65], [6.7, 6.14, 16.75], [4.04, 6.14, 16.75], [10.45, 1.92, 16.93], [0.29, 10.36, 16.93], [1.79, 3.07, 17.52], [8.95, 9.21, 17.52], [1.79, 9.21, 17.52], [8.95, 3.07, 17.52], [1.79, 0.43, 17.52], [8.95, 6.57, 17.52], [1.79, 5.71, 17.52], [8.95, 11.85, 17.52], [0.29, 8.05, 18.11], [10.45, 4.22, 18.11], [4.04, 0.0, 18.29], [6.7, 0.0, 18.29], [0.0, 6.14, 18.39], [3.05, 8.05, 18.52], [7.69, 4.22, 18.52], [3.44, 6.14, 18.64], [7.3, 6.14, 18.64], [7.4, 8.05, 19.03], [3.35, 4.22, 19.03], [5.37, 6.14, 19.06], [0.0, 0.0, 19.09], [8.72, 1.92, 19.11], [2.03, 10.36, 19.11], [1.93, 0.0, 19.51], [8.81, 0.0, 19.51], [2.32, 1.92, 19.62], [8.42, 10.36, 19.62], [5.37, 0.0, 19.75], [1.33, 6.14, 19.85], [9.41, 6.14, 19.85], [5.08, 1.92, 20.03], [5.66, 10.36, 20.03], [7.17, 2.98, 20.66], [3.56, 9.26, 20.66], [7.17, 9.23, 20.65], [3.56, 3.06, 20.65], [7.14, 0.38, 20.73], [3.58, 6.65, 20.59], [7.14, 5.64, 20.59], [3.6, 11.84, 20.67], [5.65, 8.06, 21.16], [5.08, 4.22, 21.18], [9.58, 0.14, 21.29], [1.39, 12.19, 21.44], [5.35, 6.14, 21.36], [8.39, 8.04, 21.65], [2.33, 4.23, 21.62], [8.71, 6.1, 21.68], [2.0, 6.15, 21.68], [1.98, 7.98, 22.3], [8.63, 4.25, 22.29], [10.72, 6.08, 22.11], [5.23, 12.25, 22.48], [3.39, 1.91, 22.22], [7.28, 10.35, 22.28], [7.06, 12.23, 22.84], [3.29, 0.03, 22.67], [7.54, 1.9, 22.93], [2.99, 10.31, 22.86], [10.68, 0.04, 22.81], [6.63, 6.25, 22.87], [4.02, 6.05, 22.86], [10.28, 1.98, 23.26], [0.3, 10.35, 23.25], [1.7, 3.18, 24.28], [8.89, 9.1, 24.04], [1.77, 9.26, 23.95], [8.78, 2.99, 23.98], [1.64, 0.73, 23.65], [8.9, 6.55, 23.66], [1.77, 5.65, 23.67], [8.94, 11.74, 23.58], [0.25, 7.91, 24.65], [10.37, 4.38, 24.72], [3.65, 0.02, 24.62], [6.9, 12.16, 24.74], [10.71, 6.12, 24.09], [2.87, 7.86, 24.98], [7.74, 4.41, 24.99], [3.54, 6.14, 24.73], [7.1, 6.15, 24.72], [7.73, 7.61, 25.58], [2.93, 4.7, 25.65], [5.32, 6.17, 25.35], [10.69, 0.0, 25.28], [8.66, 1.88, 25.48], [1.93, 10.36, 25.48], [1.94, 0.11, 25.49], [8.75, 12.11, 25.49], [2.0, 1.81, 26.13], [8.72, 10.37, 25.97], [7.1, 0.95, 53.25], [7.1, 3.0, 51.46], [7.1, 0.95, 49.67], [7.09, 3.02, 46.2], [7.09, 0.97, 44.41], [7.09, 3.02, 42.62], [7.09, 0.97, 39.1], [7.09, 3.01, 37.31], [7.09, 0.97, 35.52], [7.1, 3.02, 32.06], [7.07, 1.0, 30.25], [7.08, 3.04, 28.46], [7.1, 7.09, 53.25], [7.1, 9.14, 51.46], [7.1, 7.09, 49.67], [7.09, 9.16, 46.2], [7.09, 7.11, 44.41], [7.09, 9.15, 42.62], [7.09, 7.1, 39.1], [7.09, 9.15, 37.31], [7.09, 7.1, 35.52], [7.1, 9.17, 32.04], [7.1, 7.12, 30.27], [7.08, 9.15, 28.46], [5.31, 10.16, 53.25], [5.31, 12.21, 51.46], [5.31, 10.16, 49.67], [5.3, 12.22, 46.2], [5.3, 10.17, 44.41], [5.3, 12.22, 42.62], [5.3, 10.17, 39.1], [5.3, 12.22, 37.31], [5.3, 10.17, 35.52], [5.3, 12.24, 32.05], [5.3, 10.18, 30.26], [5.3, 12.23, 28.45], [3.52, 0.95, 53.25], [3.52, 3.0, 51.46], [3.52, 0.95, 49.67], [3.51, 3.02, 46.2], [3.51, 0.97, 44.41], [3.51, 3.02, 42.62], [3.51, 0.97, 39.1], [3.51, 3.01, 37.31], [3.51, 0.97, 35.52], [3.51, 3.02, 32.04], [3.54, 0.99, 30.25], [3.54, 3.04, 28.47], [5.31, 4.02, 53.25], [5.31, 6.07, 51.46], [5.31, 4.02, 49.67], [5.3, 6.09, 46.2], [5.3, 4.04, 44.41], [5.3, 6.09, 42.62], [5.3, 4.04, 39.1], [5.3, 6.08, 37.31], [5.3, 4.04, 35.52], [5.3, 6.1, 32.06], [5.31, 4.04, 30.28], [5.3, 6.09, 28.5], [3.52, 7.09, 53.25], [3.52, 9.14, 51.46], [3.52, 7.09, 49.67], [3.51, 9.16, 46.2], [3.51, 7.11, 44.41], [3.51, 9.15, 42.62], [3.51, 7.1, 39.1], [3.51, 9.15, 37.31], [3.51, 7.1, 35.52], [3.51, 9.16, 32.06], [3.51, 7.12, 30.27], [3.52, 9.15, 28.47], [1.73, 10.16, 53.25], [1.73, 12.21, 51.46], [1.73, 10.16, 49.67], [1.72, 12.22, 46.2], [1.72, 10.17, 44.41], [1.72, 12.22, 42.62], [1.72, 10.17, 39.1], [1.72, 12.22, 37.31], [1.72, 10.17, 35.52], [1.72, 12.23, 32.02], [1.72, 10.13, 30.26], [1.74, 12.19, 28.53], [10.68, 0.95, 53.25], [10.68, 3.0, 51.46], [10.68, 0.95, 49.67], [10.67, 3.02, 46.2], [10.67, 0.97, 44.41], [10.67, 3.02, 42.62], [10.67, 0.97, 39.1], [10.67, 3.01, 37.31], [10.67, 0.97, 35.52], [10.68, 3.03, 32.04], [10.68, 1.01, 30.24], [10.68, 3.04, 28.44], [1.73, 4.02, 53.25], [1.73, 6.07, 51.46], [1.73, 4.02, 49.67], [1.72, 6.09, 46.2], [1.72, 4.04, 44.41], [1.72, 6.09, 42.62], [1.72, 4.04, 39.1], [1.72, 6.08, 37.31], [1.72, 4.04, 35.52], [1.72, 6.09, 32.04], [1.72, 4.04, 30.24], [1.72, 6.11, 28.47], [10.68, 7.09, 53.25], [10.68, 9.14, 51.46], [10.68, 7.09, 49.67], [10.67, 9.16, 46.2], [10.67, 7.11, 44.41], [10.67, 9.15, 42.62], [10.67, 7.1, 39.1], [10.67, 9.15, 37.31], [10.67, 7.1, 35.52], [10.66, 9.16, 32.04], [10.67, 7.12, 30.25], [10.67, 9.15, 28.44], [8.89, 10.16, 53.25], [8.89, 12.21, 51.46], [8.89, 10.16, 49.67], [8.88, 12.22, 46.2], [8.88, 10.17, 44.41], [8.88, 12.22, 42.62], [8.88, 10.17, 39.1], [8.88, 12.22, 37.31], [8.88, 10.17, 35.52], [8.89, 12.24, 32.01], [8.88, 10.16, 30.23], [8.87, 12.25, 28.52], [8.89, 4.02, 53.25], [8.89, 6.07, 51.46], [8.89, 4.02, 49.67], [8.88, 6.09, 46.2], [8.88, 4.04, 44.41], [8.88, 6.09, 42.62], [8.88, 4.04, 39.1], [8.88, 6.08, 37.31], [8.88, 4.04, 35.52], [8.89, 6.09, 32.04], [8.89, 4.04, 30.25], [8.88, 6.09, 28.47]], "relaxed_positions_A": [[5.38, 12.28, 7.79], [1.32, 6.94, 7.35], [9.41, 5.31, 7.36], [4.41, 1.65, 7.23], [6.34, 10.62, 7.24], [7.36, 3.24, 8.4], [3.39, 9.04, 8.41], [7.07, 9.26, 8.46], [3.68, 3.0, 8.46], [6.99, 0.91, 8.16], [3.77, 6.64, 8.38], [6.97, 5.64, 8.37], [3.75, 11.38, 8.17], [5.58, 8.25, 8.77], [5.16, 4.03, 8.77], [9.23, 0.0, 9.08], [1.51, 12.27, 9.08], [5.37, 6.14, 9.33], [8.46, 8.04, 8.47], [2.28, 4.22, 8.48], [8.94, 6.0, 8.88], [1.8, 6.28, 8.88], [1.95, 8.05, 9.77], [8.78, 4.23, 9.78], [0.0, 6.13, 9.67], [5.38, 12.27, 9.73], [3.38, 2.0, 9.94], [7.38, 10.27, 9.94], [7.48, 0.18, 10.18], [3.27, 12.1, 10.18], [7.63, 2.02, 10.39], [3.12, 10.26, 10.4], [10.74, 12.27, 10.25], [6.53, 6.73, 10.71], [4.23, 5.54, 10.71], [10.44, 1.91, 10.7], [0.31, 10.36, 10.7], [1.73, 3.03, 11.49], [9.02, 9.24, 11.49], [1.72, 9.14, 11.39], [9.02, 3.13, 11.39], [1.79, 0.45, 11.34], [8.95, 6.56, 11.25], [1.8, 5.72, 11.24], [8.95, 11.83, 11.34], [0.24, 8.09, 12.03], [10.5, 4.18, 12.03], [4.03, 12.24, 12.04], [6.71, 0.04, 12.04], [0.0, 6.14, 12.11], [3.08, 8.01, 12.27], [7.66, 4.26, 12.27], [3.42, 6.07, 12.42], [7.34, 6.2, 12.42], [7.48, 8.09, 12.87], [3.26, 4.19, 12.87], [5.37, 6.14, 12.85], [0.0, 0.0, 12.88], [8.72, 1.92, 12.91], [2.03, 10.36, 12.91], [1.93, 0.0, 13.3], [8.81, 0.0, 13.3], [2.32, 1.92, 13.42], [8.42, 10.36, 13.42], [5.37, 0.0, 13.55], [1.33, 6.14, 13.65], [9.41, 6.14, 13.65], [5.08, 1.92, 13.83], [5.66, 10.36, 13.83], [7.16, 3.07, 14.42], [3.58, 9.21, 14.42], [7.16, 9.21, 14.42], [3.58, 3.07, 14.42], [7.16, 0.43, 14.42], [3.58, 6.57, 14.42], [7.16, 5.71, 14.42], [3.58, 11.85, 14.42], [5.66, 8.05, 15.01], [5.08, 4.22, 15.01], [9.41, 0.0, 15.19], [1.33, 0.0, 15.19], [5.37, 6.14, 15.29], [8.42, 8.05, 15.42], [2.32, 4.22, 15.42], [8.81, 6.14, 15.53], [1.93, 6.14, 15.53], [2.03, 8.05, 15.93], [8.72, 4.22, 15.93], [0.0, 6.14, 15.96], [5.37, 0.0, 15.98], [3.35, 1.92, 16.01], [7.4, 10.36, 16.01], [7.3, 0.0, 16.4], [3.44, 0.0, 16.4], [7.69, 1.92, 16.52], [3.05, 10.36, 16.52], [0.0, 0.0, 16.65], [6.7, 6.14, 16.75], [4.04, 6.14, 16.75], [10.45, 1.92, 16.93], [0.29, 10.36, 16.93], [1.79, 3.07, 17.52], [8.95, 9.21, 17.52], [1.79, 9.21, 17.52], [8.95, 3.07, 17.52], [1.79, 0.43, 17.52], [8.95, 6.57, 17.52], [1.79, 5.71, 17.52], [8.95, 11.85, 17.52], [0.29, 8.05, 18.11], [10.45, 4.22, 18.11], [4.04, 0.0, 18.29], [6.7, 0.0, 18.29], [0.0, 6.14, 18.39], [3.05, 8.05, 18.52], [7.69, 4.22, 18.52], [3.44, 6.14, 18.64], [7.3, 6.14, 18.64], [7.4, 8.05, 19.03], [3.35, 4.22, 19.03], [5.37, 6.14, 19.06], [0.0, 0.0, 19.09], [8.72, 1.92, 19.11], [2.03, 10.36, 19.11], [1.93, 0.0, 19.51], [8.81, 0.0, 19.51], [2.32, 1.92, 19.62], [8.42, 10.36, 19.62], [5.37, 0.0, 19.75], [1.33, 6.14, 19.85], [9.41, 6.14, 19.85], [5.08, 1.92, 20.03], [5.66, 10.36, 20.03], [7.17, 2.97, 20.7], [3.56, 9.27, 20.69], [7.18, 9.23, 20.67], [3.56, 3.06, 20.66], [7.14, 0.38, 20.72], [3.58, 6.64, 20.59], [7.14, 5.65, 20.58], [3.61, 11.84, 20.66], [5.65, 8.06, 21.17], [5.08, 4.22, 21.19], [9.57, 0.12, 21.28], [1.4, 12.2, 21.43], [5.35, 6.14, 21.36], [8.39, 8.03, 21.64], [2.33, 4.24, 21.62], [8.71, 6.08, 21.69], [2.0, 6.18, 21.69], [1.99, 8.0, 22.27], [8.63, 4.24, 22.26], [10.72, 6.09, 22.14], [5.23, 12.27, 22.49], [3.37, 1.92, 22.23], [7.28, 10.36, 22.28], [7.06, 12.25, 22.87], [3.28, 0.01, 22.69], [7.54, 1.9, 22.93], [3.01, 10.32, 22.87], [10.67, 0.03, 22.8], [6.64, 6.23, 22.86], [4.02, 6.06, 22.85], [10.29, 1.96, 23.24], [0.3, 10.36, 23.24], [1.75, 3.16, 24.17], [8.89, 9.11, 24.02], [1.77, 9.27, 23.98], [8.81, 2.99, 24.0], [1.62, 0.68, 23.66], [8.91, 6.53, 23.66], [1.77, 5.69, 23.67], [8.95, 11.76, 23.59], [0.24, 7.94, 24.6], [10.39, 4.32, 24.65], [3.64, 0.03, 24.62], [6.91, 12.16, 24.76], [10.71, 6.12, 24.11], [2.86, 7.87, 24.96], [7.76, 4.4, 24.97], [3.55, 6.14, 24.73], [7.11, 6.15, 24.73], [7.74, 7.63, 25.53], [2.95, 4.67, 25.58], [5.33, 6.17, 25.33], [10.7, 0.01, 25.35], [8.66, 1.88, 25.48], [1.94, 10.36, 25.47], [1.94, 0.14, 25.54], [8.75, 12.08, 25.52], [2.01, 1.86, 26.08], [8.72, 10.34, 25.95], [7.1, 0.96, 53.26], [7.1, 3.01, 51.48], [7.1, 0.96, 49.69], [7.1, 3.03, 46.22], [7.09, 0.98, 44.43], [7.09, 3.03, 42.64], [7.09, 0.97, 39.12], [7.1, 3.02, 37.33], [7.1, 0.97, 35.54], [7.11, 3.03, 32.06], [7.06, 1.01, 30.25], [7.08, 3.06, 28.45], [7.1, 7.1, 53.26], [7.1, 9.15, 51.48], [7.1, 7.1, 49.69], [7.1, 9.16, 46.22], [7.09, 7.11, 44.43], [7.09, 9.16, 42.64], [7.09, 7.11, 39.12], [7.1, 9.16, 37.33], [7.1, 7.11, 35.54], [7.1, 9.18, 32.04], [7.1, 7.13, 30.26], [7.08, 9.16, 28.45], [5.31, 10.17, 53.26], [5.31, 12.22, 51.48], [5.31, 10.17, 49.69], [5.3, 12.23, 46.22], [5.3, 10.18, 44.43], [5.3, 12.23, 42.64], [5.3, 10.18, 39.12], [5.31, 12.23, 37.33], [5.31, 10.18, 35.54], [5.31, 12.25, 32.05], [5.31, 10.2, 30.26], [5.31, 12.24, 28.44], [3.52, 0.96, 53.26], [3.52, 3.01, 51.48], [3.52, 0.96, 49.69], [3.51, 3.03, 46.22], [3.51, 0.98, 44.43], [3.51, 3.03, 42.64], [3.51, 0.97, 39.12], [3.52, 3.02, 37.33], [3.52, 0.97, 35.54], [3.51, 3.03, 32.04], [3.55, 1.0, 30.24], [3.56, 3.05, 28.46], [5.31, 4.03, 53.26], [5.31, 6.08, 51.48], [5.31, 4.03, 49.69], [5.3, 6.09, 46.22], [5.3, 4.05, 44.43], [5.3, 6.09, 42.64], [5.3, 4.04, 39.12], [5.31, 6.09, 37.33], [5.31, 4.04, 35.54], [5.31, 6.11, 32.06], [5.32, 4.05, 30.28], [5.31, 6.09, 28.51], [3.52, 7.1, 53.26], [3.52, 9.15, 51.48], [3.52, 7.1, 49.69], [3.51, 9.16, 46.22], [3.51, 7.11, 44.43], [3.51, 9.16, 42.64], [3.51, 7.11, 39.12], [3.52, 9.16, 37.33], [3.52, 7.11, 35.54], [3.52, 9.17, 32.05], [3.52, 7.12, 30.26], [3.53, 9.16, 28.45], [1.73, 10.17, 53.26], [1.73, 12.22, 51.48], [1.73, 10.17, 49.69], [1.72, 12.23, 46.22], [1.72, 10.18, 44.43], [1.72, 12.23, 42.64], [1.72, 10.18, 39.12], [1.72, 12.23, 37.33], [1.72, 10.18, 35.54], [1.73, 12.24, 32.0], [1.72, 10.13, 30.25], [1.76, 12.19, 28.53], [10.68, 0.96, 53.26], [10.68, 3.01, 51.48], [10.68, 0.96, 49.69], [10.68, 3.03, 46.22], [10.67, 0.98, 44.43], [10.67, 3.03, 42.64], [10.68, 0.97, 39.12], [10.68, 3.02, 37.33], [10.68, 0.97, 35.54], [10.69, 3.04, 32.03], [10.69, 1.03, 30.22], [10.68, 3.06, 28.42], [1.73, 4.03, 53.26], [1.73, 6.08, 51.48], [1.73, 4.03, 49.69], [1.72, 6.09, 46.22], [1.72, 4.05, 44.43], [1.72, 6.09, 42.64], [1.72, 4.04, 39.12], [1.72, 6.09, 37.33], [1.72, 4.04, 35.54], [1.72, 6.09, 32.02], [1.73, 4.04, 30.23], [1.72, 6.11, 28.46], [10.68, 7.1, 53.26], [10.68, 9.15, 51.48], [10.68, 7.1, 49.69], [10.68, 9.16, 46.22], [10.67, 7.11, 44.43], [10.67, 9.16, 42.64], [10.68, 7.11, 39.12], [10.68, 9.16, 37.33], [10.68, 7.11, 35.54], [10.67, 9.16, 32.04], [10.67, 7.13, 30.25], [10.68, 9.15, 28.42], [8.89, 10.17, 53.26], [8.89, 12.22, 51.48], [8.89, 10.17, 49.69], [8.89, 12.23, 46.22], [8.88, 10.18, 44.43], [8.88, 12.23, 42.64], [8.89, 10.18, 39.12], [8.89, 12.23, 37.33], [8.89, 10.18, 35.54], [8.89, 12.25, 31.99], [8.89, 10.16, 30.23], [8.86, 12.26, 28.53], [8.89, 4.03, 53.26], [8.89, 6.08, 51.48], [8.89, 4.03, 49.69], [8.89, 6.09, 46.22], [8.88, 4.05, 44.43], [8.88, 6.09, 42.64], [8.89, 4.04, 39.12], [8.89, 6.09, 37.33], [8.89, 4.04, 35.54], [8.89, 6.09, 32.03], [8.89, 4.03, 30.25], [8.89, 6.09, 28.46]], "largest_force_eV_per_A": 0.041}, "notes_on_the_results": {"warnings": ["CaTa₄O₁₁'s bare levels, and so the dipole, are those of its partly filled plane, and may be far from a real surface's. So may the line-up, where the crystals hardly bond.", "Alone, the slab of CaTa₄O₁₁ has rearranged, moving an atom of O by 1.6 Å. Its bare levels are that slab's, and the work is measured against it."]}, "run_times": ["structure search with the learned potential PET-MAD and D3 (336 atoms): 1,122 s on 16 vCPUs (AMD EPYC).", "r²SCAN+rVV10 potentials and edges of a bulk crystal in our DFT code, 2 runs (6 to 32 atoms): 4 to 14 s each on 16 vCPUs (AMD EPYC).", "HSE06 band edges of a bulk crystal in our DFT code (32 atoms): 20 s on 60 vCPUs (AMD EPYC).", "HSE06 band edges of a bulk crystal in our DFT code (6 atoms): 31 s on 16 vCPUs (Intel Xeon).", "r²SCAN+rVV10 relaxation of a slab in our DFT code, 3 runs (336 atoms): 1,351 to 1,748 s each on 60 vCPUs (AMD EPYC, Intel Xeon).", "r²SCAN+rVV10 single point of a slab in our DFT code, 3 runs (336 atoms): 403 to 479 s each on 60 vCPUs (AMD EPYC, Intel Xeon).", "r²SCAN+rVV10 relaxation of a slab in our DFT code, 4 runs (144 to 192 atoms): 145 to 414 s each on 16 vCPUs (AMD EPYC).", "r²SCAN+rVV10 single point of a slab in our DFT code, 4 runs (144 to 192 atoms): 106 to 176 s each on 16 vCPUs (AMD EPYC)."]}